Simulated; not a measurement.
{"formula": "Al2GeS4", "space_group": "Cccm", "property": "Bader charges", "method": {"name": "r²SCAN, with Bader's analysis of the density", "program": "our DFT code", "known_error": "In our tests on over 100 crystals, our DFT code's and VASP's mean charges of an element differed by 0.01 e in the median, and by about 0.3 e at most, in perchlorates, where our DFT code's match a calculation with all the electrons."}, "notes": ["A Bader charge is not an oxidation state: in a salt it's usually smaller, and in an alloy it also counts how the atoms share the space.", "Our own script averages the atoms' charges, and gives any maximum of the density on a bond between two like atoms of a non-metal or metalloid to those atoms.", "The remaining notes are on the crystal's structure and ground state.", "The gap in r²SCAN is typically 20 to 30% too narrow, by our tests."], "values": {"mean_charges_e": {"Al": 2.35, "Ge": 1.0, "S": -1.42}, "mean_basin_volumes_Å3": {"Al": 5.1, "Ge": 19.0, "S": 29.1}}, "structure": {"cell": {"a": 5.944, "b": 9.948, "c": 9.92}, "sites": [["Al", "8l", 0.0016, 0.265, 0], ["Ge", "4a", 0, 0, 0.25], ["S", "8k", 0.25, 0.25, 0.1719], ["S", "8l", 0.2266, 0.9201, 0]], "relaxed_in": "r²SCAN", "starting_structure": "a guess, made by putting other elements into another crystal's structure, and relaxing or resizing it with learned potentials"}, "ground_state": {"method": "r²SCAN", "program": "our DFT code", "energy_above_hull_meV_per_atom": 128, "magnetic_order": "none"}, "run_times": {"this_property": ["Our DFT code, r²SCAN single point with Bader charges (14 atoms, 144 k-points): 19 s on 4 vCPUs (AMD EPYC)."]}}